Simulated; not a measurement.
{"series": "Adsorption of fluorinating gases on β-Si₃N₄(0001) with 6.0 F and 6.0 NH per nm²", "what_changes": "the gas", "about": "These values are gathered from the members' own records, and the series may have further members that aren't given here. A pair of members is compared in the methods that have both. The methods disagree on it if two put it in opposite orders, each by more than any stated margin, and it's otherwise too close to tell if one is within that margin. Signs are counted likewise. A percentage is null where the mean size is within the margin. Agreement between methods doesn't show that they're right.", "quantities": [{"quantity": "adsorption energy, in eV", "methods_and_checks": ["Plane-wave PAW DFT, with one adsorbate in a periodic slab's cell. A learned potential proposed the poses, r²SCAN+rVV10 relaxed the best, and the other functionals took its lowest structure, which they relaxed again on metals and left as it was elsewhere, so another form may be lower in them. Each value is for the lowest structure found in which the adsorbate stays whole, counted from the clean slab and the free adsorbate, and is negative for binding. A member that reacted in every start, or in effect in its lowest structure, is missing. Reactions weren't searched for and no barrier was calculated, so a member with no remark on a lower product may be only metastable too. Members can also differ in their cell, as each one's coverage shows, and unlike surfaces in their slab's thickness and in how fully they're ended."], "members": [{"member": "HF", "note": "0.7 per nm²; hydrogen-bonded; its class is unchecked against measurements", "r²SCAN+rVV10": -0.39, "rev-vdW-DF2": -0.31, "RPBE-D3": -0.28, "HSE06-D3": -0.31, "ωB97M-V": -0.33}, {"member": "F2", "note": "0.7 per nm²; no bond to the surface; the search also met a lower product of a reaction, at -2.37 eV in r²SCAN+rVV10; its class is unchecked against measurements", "r²SCAN+rVV10": -0.21, "rev-vdW-DF2": -0.15, "RPBE-D3": -0.1, "HSE06-D3": -0.09, "ωB97M-V": -0.15}, {"member": "NF3", "note": "0.7 per nm²; no bond to the surface; its class is unchecked against measurements", "r²SCAN+rVV10": -0.28, "rev-vdW-DF2": -0.18, "RPBE-D3": -0.13, "HSE06-D3": -0.17, "ωB97M-V": -0.26}, {"member": "SF6", "note": "0.7 per nm²; no bond to the surface; its class is unchecked against measurements", "r²SCAN+rVV10": -0.31, "rev-vdW-DF2": -0.21, "RPBE-D3": -0.21, "HSE06-D3": -0.26, "ωB97M-V": -0.3}, {"member": "ClF3", "note": "0.7 per nm²; hydrogen-bonded; its class is unchecked against measurements", "r²SCAN+rVV10": -0.41, "rev-vdW-DF2": -0.32, "RPBE-D3": -0.27, "HSE06-D3": -0.32, "ωB97M-V": -0.38}, {"member": "XeF2", "note": "0.7 per nm²; hydrogen-bonded; the search also met a lower product of a reaction, at -0.95 eV in r²SCAN+rVV10; its class is unchecked against measurements", "r²SCAN+rVV10": -0.46, "rev-vdW-DF2": -0.37, "RPBE-D3": -0.34, "HSE06-D3": -0.41, "ωB97M-V": -0.45}], "agreement": {"margin": 0.05, "all methods": {"on_each_member's_sign": {"agree": 6, "disagree": 0}, "on_each_pair's_order": {"agree": 10, "disagree": 0, "too_close_to_tell": 5}}, "rev-vdW-DF2 against r²SCAN+rVV10": {"on_each_member's_sign": {"agree": 6, "disagree": 0}, "on_each_pair's_order": {"agree": 11, "disagree": 0, "too_close_to_tell": 4}, "mean_difference": 0.0867, "mean_absolute_difference_as_percent_of_the_mean_size": 25.2, "mean_absolute_difference_in_changes_between_members_as_percent_of_their_mean_size": 15.1}, "RPBE-D3 against r²SCAN+rVV10": {"on_each_member's_sign": {"agree": 6, "disagree": 0}, "on_each_pair's_order": {"agree": 11, "disagree": 0, "too_close_to_tell": 4}, "mean_difference": 0.122, "mean_absolute_difference_as_percent_of_the_mean_size": 35.4, "mean_absolute_difference_in_changes_between_members_as_percent_of_their_mean_size": 20.3}, "HSE06-D3 against r²SCAN+rVV10": {"on_each_member's_sign": {"agree": 6, "disagree": 0}, "on_each_pair's_order": {"agree": 11, "disagree": 0, "too_close_to_tell": 4}, "mean_difference": 0.0833, "mean_absolute_difference_as_percent_of_the_mean_size": 24.3, "mean_absolute_difference_in_changes_between_members_as_percent_of_their_mean_size": 31.4}, "ωB97M-V against r²SCAN+rVV10": {"on_each_member's_sign": {"agree": 6, "disagree": 0}, "on_each_pair's_order": {"agree": 11, "disagree": 0, "too_close_to_tell": 4}, "mean_difference": 0.0317, "mean_absolute_difference_as_percent_of_the_mean_size": 9.2, "mean_absolute_difference_in_changes_between_members_as_percent_of_their_mean_size": 23.8}}}]}